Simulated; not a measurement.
{"reaction": "TaI5 + SiHCl3 → Ta(SiCl3)I4 + HI", "what": "Silylation in the gas: the SiCl3 of SiHCl3 takes the place of I on Ta, and that leaves with its H.", "about": "One reaction of two uncharged molecules in the gas. The first is a precursor for atomic layer or chemical vapour deposition, a fragment of one or the product of its earlier exchanges, and the other a co-reactant, etchant, by-product or radical that it may meet. Such reactions run where doses overlap, and are only analogues of those on a surface. The reaction was listed by rule, so the same pair may react faster in another way, and its molecules may never have been made. Each is taken as a monomer, though some, such as BH3 and many of Al's, dimerise. Formulas show which atoms are joined, and no multiple bonds.", "method": {"program": "PySCF 2.15.1, in Gaussian basis sets with density fitting. Elements beyond Kr have scalar-relativistic core potentials, and lighter ones no relativity.", "search": "The learned potential OrbMol-v2 searched each molecule's shapes, conformers and spins. It sought the path from random guesses with the bonds half made, and by drawing the free molecules together, and followed each saddle down on both sides. Isomers of one complex are taken to interconvert freely.", "structures": "The lowest few forms of each molecule and the lowest path's saddles were relaxed in ωB97X-D3(BJ), in def2-TZVP with def2-SVP on C and H. So were that path's intermediates, and the reactants' complex and the deepest one where the potential binds them by over 34 kJ/mol, in one whole spin. That functional also gave the harmonic vibrations (by finite differences), the dipoles, the Mayer bond orders and the Hirshfeld charges, whose free atoms are spherical, spin-restricted Hartree–Fock ones.", "energies": "Single points on those structures in def2-TZVPD, with no counterpoise correction. ωB97M-V is the main method, and each molecule has the spin that is lowest in it. Open shells are unrestricted, and so is a singlet saddle, pair's complex or molecule with a partly filled d shell, where ωB97X-D3(BJ) finds that lower. Those states were tested for stability only in that functional, from which the others start. The d⁰ molecules of Cr, Ru and Os were tested too, unless a doubt says otherwise, but are taken as open shells only where all four functionals prefer that by 8 kJ/mol or more, since exact exchange favours it. Other singlet molecules are restricted and untested. r²SCAN has no exact exchange, and usually puts barriers too low. Spin–orbit coupling is left out, but for the levels of free O, OH and halogen atoms, which are from separate first-order PBE0 runs in our DFT code.", "thermal_terms": "Ideal gases at 1 bar, of rigid rotors with unscaled harmonic vibrations, each in one conformer. The entropy of modes under about 100 cm⁻¹ is damped by Grimme's formula. All the methods share these terms.", "rates": "Transition-state theory from the free reactants over each saddle, with Eckart's tunnelling. That is in series with their meeting, as hard spheres 5 Å across, and with the products' parting, by detailed balance with such a meeting (or for a single product, with its falling apart at kT/h). They're forward rates, in the limit of high pressure, with any complex in a steady state. An error of 10 kJ/mol changes one eightfold at 300 °C. The shared entropies' error can be tenfold too, and isn't in the spread."}, "known_errors": ["Against measurements on small molecules, ωB97M-V missed three of our five marks. Its reaction enthalpies are off by 7 kJ/mol on average (8%) in 27 cases with no transition metal, which passed, and by 20 (24%) in 14 with one, which missed. Its 16 rates of abstraction are off threefold on average, which passed. Its 12 other rates are off twentyfold, and their changes between like cases by 106%, which missed. The worst are its only two of transition metals: Ti(NMe2)4 with NH3 is ten million times too slow, for no known reason, and Fe(CO)4 with H2, which changes spin, 20,000 times too fast. Its 20 activation energies are off by 7 kJ/mol (42%), which missed. In that order CCSD(T), which lacks that Ti case, is off by 6%, 16%, elevenfold, eightfold and 21%. Four more cases have no calculated rate. Nearly all the rates are of silanes and germanes, and none is of Mo, W, Ru, Rh or Ir, nor of an exchange between centres, a silylation, an addition to an oxo or a transfer of O.", "In 47 random cases with a rate, most of them small, a separate search from other random starts gave one over ten times higher in 1 (2%), by 300,000 times, and over ten times lower in 2.", "DFT refines only the potential's lowest saddle for a stage, unless that fails. "], "molecules": {"TaI5": {"spin": "singlet", "reacting_bonds": ["Ta–I 2.61 Å, order 1.26"], "charges_e": ["Ta +0.34"], "dipole_D": 0.01, "symmetry_number": 6}, "SiHCl3": {"spin": "singlet", "reacting_bonds": ["H–Si 1.47 Å, order 0.94"], "dipole_D": 0.83, "symmetry_number": 3}, "Ta(SiCl3)I4": {"spin": "singlet", "reacting_bonds": ["Ta–Si 2.57 Å, order 0.86"], "charges_e": ["Ta +0.27"], "dipole_D": 1.39, "symmetry_number": 1}, "HI": {"spin": "singlet", "reacting_bonds": ["H–I 1.61 Å, order 0.99"], "dipole_D": 0.51, "symmetry_number": 1}}, "reaction_enthalpy_at_298_K_kJ_mol": {"ωB97M-V": 92.8, "PW6B95-D3(BJ)": 91.2, "PBE0-D3(BJ)": 93.4, "r²SCAN-D4": 106.8, "range": "15.6 kJ/mol, 16% of their mean size", "signs": "agree"}, "of_which_zero_point_kJ_mol": -8.0, "reaction_entropy_at_298_K_J_mol_K": -19.8, "ωB97M-V_reaction_free_energy_at_1_bar_kJ_mol": {"100 °C": 100.7, "200 °C": 103.2, "300 °C": 105.7, "400 °C": 108.2}, "paths": [{"whole_spin": "singlet", "tries": 192, "path": "The lowest found. A lower one may exist.", "stages": [{"saddle_between": "the reactants' complex and the products' complex, by descents in DFT", "imaginary_mode_cm-1": "55i", "enthalpy_over_the_free_reactants_at_298_K_kJ_mol": {"ωB97M-V": 113.6, "PW6B95-D3(BJ)": 95.1, "PBE0-D3(BJ)": 93.9, "r²SCAN-D4": 113.3, "range": "19.7 kJ/mol, 19% of their mean size", "signs": "agree"}, "of_which_zero_point_kJ_mol": -4.7, "entropy_at_298_K_J_mol_K": -186.9, "parting": ["Ta–I 3.40 Å, order 0.37", "H–Si 1.99 Å, order 0.11"], "forming": ["Ta–Si 2.69 Å, order 0.78", "H–I 1.69 Å, order 0.68"], "other_bonds_between_the_two": ["Ta–Cl 3.35 Å, order 0.12"], "charge_on_the_first_reactants_atoms_e": 0.12, "structure_Å": "Ta 0.00 0.00 0.00; I -1.87 -0.51 1.76; I -2.23 2.23 -1.27; I 1.83 -1.46 1.10; I 1.12 0.14 -2.36; I 0.78 2.31 0.93; Cl -3.73 -1.61 -0.98; Si -1.77 -1.36 -1.50; H -1.78 0.60 -1.20; Cl -1.88 -1.21 -3.54; Cl -0.77 -3.10 -1.04"}]}], "rates": {"°C": [100, 200, 300, 400], "log10_rate_constant_cm3_per_molecule_and_s": {"ωB97M-V": [-32.2, -28.8, -26.6, -25.0], "PW6B95-D3(BJ)": [-29.6, -26.8, -24.9, -23.5], "PBE0-D3(BJ)": [-29.5, -26.6, -24.8, -23.4], "r²SCAN-D4": [-32.2, -28.8, -26.5, -24.9], "range": [2.7, 2.2, 1.8, 1.6]}, "ωB97M-V_log10_chance_per_collision": [-22.5, -19.2, -17.0, -15.4], "ωB97M-V_limited_at_300_°C_by": "a saddle", "ωB97M-V_tunnelling_factor_at_the_highest_saddle": [1.0, 1.0, 1.0, 1.0]}, "notes_on_the_results": {"doubts": ["In the product an atom bridges the metal and a Si (Si–Cl 2.11 Å, order 0.99), which its formula doesn't show."]}, "run_times": ["search over shapes, conformers and spins, with the learned potential OrbMol-v2, 4 runs (2 to 9 atoms): 7 to 20 s each on 4 vCPUs (AMD EPYC, Intel Xeon).", "ωB97X-D3(BJ) relaxations and vibrations, and single points in four functionals, in PySCF, 2 runs (5 to 6 atoms): 83 to 1,069 s each on 8 vCPUs (AMD EPYC, Intel Xeon).", "ωB97X-D3(BJ) relaxations and vibrations, and single points in four functionals, in PySCF (9 atoms): 3,354 s on 16 vCPUs (AMD EPYC).", "ωB97X-D3(BJ) relaxations and vibrations, and single points in four functionals, in PySCF (2 atoms): 11 s on 4 vCPUs (AMD EPYC).", "search for a reaction's path, with the learned potential OrbMol-v2, 2 runs (11 atoms): 140 to 409 s each on 16 vCPUs (Intel Xeon).", "ωB97X-D3(BJ) saddle search and vibrations, and single points in four functionals, in PySCF (11 atoms): 7,117 s on 32 vCPUs (AMD EPYC)."]}